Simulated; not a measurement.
{"formula": "Sc4In3Ge", "space_group": "Pmm2", "property": "Bader charges", "method": {"name": "r²SCAN, with Bader's analysis of the density", "program": "our DFT code", "known_error": "In our tests on over 100 crystals, our DFT code's and VASP's mean charges of an element differed by 0.01 e in the median, and by about 0.3 e at most, in perchlorates, where our DFT code's match a calculation with all the electrons."}, "notes": ["Sites are numbered by element in the order of the structure's list, and are given only where an element's atoms differ by 0.05 e or more.", "A Bader charge is not an oxidation state: in a salt it's usually smaller, and in an alloy it also counts how the atoms share the space.", "Our own script averages the atoms' charges, and gives any maximum of the density on a bond between two like atoms of a non-metal or metalloid to those atoms.", "Electrons between the atoms, as in an electride, count as an atom's unless the density has a maximum there."], "values": {"mean_charges_e": {"Sc": 1.47, "In": -1.39, "Ge": -1.69}, "charges_of_unlike_sites_e": {"In1": -1.5, "In2": -1.25, "In3": -1.43}, "mean_basin_volumes_Å3": {"Sc": 13.4, "In": 32.9, "Ge": 31.0}}, "structure": {"cell": {"a": 4.046, "b": 4.253, "c": 10.652}, "sites": [["Sc", "1a", 0, 0, 0], ["Sc", "1b", 0, 0.5, 0.497], ["Sc", "1c", 0.5, 0, 0.2579], ["Sc", "1d", 0.5, 0.5, 0.7778], ["In", "1a", 0, 0, 0.7257], ["In", "1b", 0, 0.5, 0.2178], ["In", "1c", 0.5, 0, 0.5385], ["Ge", "1d", 0.5, 0.5, 0.0409]], "relaxed_in": "r²SCAN", "starting_structure": "a guess, made by putting other elements into a known structure and scaling its cell"}, "ground_state": {"method": "r²SCAN", "program": "our DFT code", "energy_above_hull_meV_per_atom": 123, "magnetic_order": "none"}, "run_times": {"this_property": ["Our DFT code, r²SCAN single point with Bader charges (8 atoms, 486 k-points): 57 s on 4 vCPUs (AMD EPYC)."]}}